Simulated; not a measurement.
{"series": "Core-level shifts of the host's atoms around a guest on a site of B next to Mg on a site of B in cubic BN", "what_changes": "the guest and the charge, and with them at times the shape or the kind of site", "about": "These values are gathered from the members' own records, and the series may have further members that aren't given here. A pair of members is compared in the methods that have both. The methods disagree on it if two put it in opposite orders, each by more than any stated margin, and it's otherwise too close to tell if one is within that margin. Signs are counted likewise. A percentage is null where the mean size is within the margin. Agreement between methods doesn't show that they're right.", "quantities": [{"quantity": "the N 1s shift of any N that is bonded to H, or else of the defect's own N, or else of the one whose bonds it changes most, or if our count of bonds finds none, of the one within 5.5 Å that has the largest initial-state shift, against its own site in the perfect crystal (or, if it's on none, the mean of the sites), in eV", "methods_and_checks": ["Each is a ΔSCF shift in VASP, with a whole core hole, on r²SCAN's structure in a cell of 216 sites, and is positive for a higher binding energy. A small v is a vacancy. This method missed its lab check: r²SCAN's shifts of hosts' atoms were a mean 56% off those measured for the same bonds at surfaces, at interfaces and in films, mostly too large at charged defects and too small at neutral ones, and its shifts of guests were 89% off. That of Si–H in silicon had the wrong sign, and no metal's line was checked."], "members": [{"member": "C_B–Mg_B(-2)", "note": "The N is on or near a site of its own, 1.4 Å from the nearest part of the defect, and has 1 C at 1.41 Å, 2 B at 1.50 to 1.52 Å and 1 Mg at 1.82 Å.", "r²SCAN": -1.66, "HSE06": -1.71, "PBEsol": -1.67}, {"member": "C_B–Mg_B(0)", "note": "The N is on or near a site of its own, 1.4 Å from the nearest part of the defect, and has 1 C at 1.43 Å, 2 B at 1.55 Å and 1 Mg at 1.84 Å. Another N's initial-state shift in r²SCAN is the other way, +1.30 eV against this one's -0.23.", "r²SCAN": -0.06, "HSE06": -0.09, "PBEsol": -0.09}], "agreement": {"margin": 0.1, "all methods": {"on_each_member's_sign": {"agree": 1, "disagree": 0, "too_close_to_tell": 1}, "on_each_pair's_order": {"agree": 1, "disagree": 0}}, "HSE06 against r²SCAN": {"on_each_member's_sign": {"agree": 1, "disagree": 0, "too_close_to_tell": 1}, "on_each_pair's_order": {"agree": 1, "disagree": 0}, "mean_difference": -0.04, "mean_absolute_difference_as_percent_of_the_mean_size": 4.7, "mean_absolute_difference_in_changes_between_members_as_percent_of_their_mean_size": 1.3}, "PBEsol against r²SCAN": {"on_each_member's_sign": {"agree": 1, "disagree": 0, "too_close_to_tell": 1}, "on_each_pair's_order": {"agree": 1, "disagree": 0}, "mean_difference": -0.02, "mean_absolute_difference_as_percent_of_the_mean_size": 2.3, "mean_absolute_difference_in_changes_between_members_as_percent_of_their_mean_size": 1.2}}}]}